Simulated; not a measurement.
{"material": "Pm-3m Ni₃Si(100) on R-3m NaN₃(01-12)", "family": "metals on semiconductors and insulators", "design": {"substrate": "NaN3", "film": "Ni3Si", "fit": 1}, "method": "One abrupt interface between two stoichiometric slabs in vacuum, at 0 K, with the film strained to the substrate. Indices are on the axes of each space group's standard setting. Each crystal was relaxed beforehand in r²SCAN+rVV10 in VASP. The learned potential PET-MAD ranked its faces and endings, and with D3 chose the arrangement, and but for magnetic metals and some other magnets set the film's thinning and inner displacements and each slab's far face, which DFT holds as they are. r²SCAN+rVV10 in our DFT code (PAW, 480 eV, dipole correction) relaxed up to 6 Å on each side of the interface, and the same atoms of each slab alone, for up to three pairs of endings. The values are those of the pair with the highest work of separation less the cost of its two cuts, which is the potential's less what the bare slabs gain in DFT. Band edges are those of the unstrained bulk crystals in HSE06, plus any spin–orbit shift from r²SCAN in VASP, lined up by the atoms' potentials in each slab's middle, and followed to the interface along any field there.", "check_against_measurements": {"summary": "The barriers were compared with published measurements on 249 pairs, whatever face was measured and with a pair's two barriers related by its measured gap, and were 0.45 eV off for electrons and 0.53 for holes (root mean square), with the largest misses on wide gaps. Their differences between two substrates under one metal beat predicting none, though for electrons only narrowly without the gaps of over 5 eV, but those between two metals on one substrate didn't: they were 0.44 eV off against 0.38, though 70% of those measured at 0.2 eV or more had the right sign. The works were compared with those of 62 pairs, mostly from liquid drops on ceramics or glass and then raised by 28% (the median by which the solid metals' calculated surface energies exceed their liquids' measured surface tensions), and were 0.76 J/m² too high on average, most of all on nitrides, SiC and diamond, and their differences were worse than predicting none (1.04 against 0.54 J/m²). The dipole is unchecked. Where two metals' barriers were calculated to differ by 0.65 eV or more, the measured difference was typically a third of that, so a ranking of metals is the calculation's, and may not hold in real contacts. The 25 electron barriers that were calculated at 0.6 eV or less, with 1.5 eV or more for holes, were 0.5 eV too low on average. About a fifth of the library was added after this comparison: most of its magnets, ordered alloys and semimetals, every crystal of over 24 atoms, and those with Pr, Nd or a noble gas. Eleven electron barriers with those metals, seven of them Cr's, were then 0.77 eV off, or 0.43 without Cr on BN, which was 2.2 eV too low. Three more were stopped unfinished.", "properties": {"electron barrier": {"bar": "missed, with an error in a change of substrate of 0.63 eV, against a bar of 0.40 and 1.31 for predicting no change", "least_change_taken_as_resolved": "0.65 eV"}, "hole barrier": {"bar": "missed, with an error in a change of substrate of 0.80 eV, against a bar of 0.40 and 1.71 for predicting no change", "least_change_taken_as_resolved": "0.8 eV"}}, "failed": {"a barrier's change between two metals on one substrate": "an error of 0.44 eV, against a bar of 0.40 and 0.38 for predicting no change", "work of separation": "an error in a change of 1.04 J/m², against a bar of 0.45 and 0.54 for predicting no change"}}, "known_limit": "Against measurements of liquid metals on crystals with a gap, this method's works of separation did worse than predicting no change. They are those of ideal, clean faces, and can be many times the measured ones, above all on diamond, SiC and nitrides. Our DFT code often warns that a k-mesh, which is shifted off Γ, lacks the crystal's symmetry. For 107 bulk crystals with that warning, the HSE06 gaps were within 0.1 eV of VASP's. Its effect on the slabs is untested.", "warnings": ["Nothing tests how far the two crystals would react in time, or whether this interface could be grown. Other faces, endings or oxygen contents can give very different values."], "substrate": {"formula": "NaN3", "space_group": "R-3m", "lattice_lengths_A": [3.551, 3.551, 15.253], "face": "(01-12)", "cells_in_the_ending": 1, "outer_planes_before_relaxing": "N, NaN at 0.4 Å, N at 0.9 Å, N at 2.9 Å", "on_the_relaxed_bare_face": "each element's outermost atom lies at a depth of 0.0 Å for N and 0.3 Å for Na", "hse06_gap_eV": 5.24, "r2scan_rvv10_gap_without_spin_orbit_coupling_eV": 4.34, "spin_orbit_coupling_included": false, "bare_ionisation_energy_eV": 5.93, "bare_electron_affinity_eV": 0.69}, "film": {"formula": "Ni3Si", "space_group": "Pm-3m", "lattice_lengths_A": [3.458, 3.458, 3.458], "face": "(100)", "cells_in_the_ending": 1, "outer_planes_before_relaxing": "Ni₂, NiSi at 1.7 Å", "on_the_relaxed_bare_face": "each element's outermost atom lies at a depth of 0.0 Å for Ni and 1.7 Å for Si", "note": "The lattice lengths are the unstrained crystal's, and the bare levels the strained film's.", "bare_work_function_eV": 5.03}, "fit": "5 cells of Ni₃Si(100) on 3 of NaN₃(01-12), with [010] along [2-1-10], in 58.4 Å² and 164 atoms; the film is strained by +2.7% and −4.9% in the plane and +1.6% along its normal", "values": {"electron_barrier_eV": 2.26, "hole_barrier_eV": 2.97, "work_of_separation_J_per_m2": 0.78, "shortest_distance_across_A": 1.95, "interface_dipole_eV": 2.07}, "standard_errors": {}, "definitions": {"electron_barrier_eV": "The substrate's conduction edge less the Fermi level.", "hole_barrier_eV": "The Fermi level less the substrate's valence edge.", "work_of_separation_J_per_m2": "The energy to part the interface into two relaxed slabs, with the film still strained.", "shortest_distance_across_A": "The shortest distance between an atom of the substrate and one of the film.", "interface_dipole_eV": "How far joining raises the film's levels against the substrate's, from where a common vacuum level puts them."}, "search": ["the learned potential PET-MAD, with D3's dispersion, relaxed 32 placings of 2 pairs of endings, and has a work of separation of 0.85 J/m² for this one", "NaN₃ ends, before relaxing and in one cell of its face, in N, NaN at 0.4 Å, N at 0.9 Å, N at 2.9 Å", "Ni₃Si ends, before relaxing and in one cell of its face, in Ni₂, NiSi at 1.7 Å"], "other_endings": ["in the same DFT with Ni₃Si ending in NiSi, Ni₂ at 1.7 Å, which ranks 0.13 J/m² behind: electron barrier 2.09 eV, hole barrier 3.15 eV, dipole +1.98 eV and work of separation 0.64 J/m², with a bare work function of 4.76 eV for Ni₃Si and Ni–N nearest across (its joined cell's furthest atom, of N, moved 1.10 Å)"], "bonding": "shortest distance across 1.95 Å (Ni–N, the film's atom first); contacts within 1.17 times their covalent radii and 0.7 Å of both atoms' shortest: Ni–N 5.1 per nm² at 1.95–1.99 Å, Ni–Na 8.6 per nm² at 2.83–3.31 Å", "structure": {"cell_A": [[3.551, 0.0, 0.0], [0.0, 16.446, 0.0], [0.0, 0.0, 46.08]], "symbols": "N Na N N N Na N N N Na N N N Na N N N Na N N N Na N N N Na N N N Na N N N Na N N N Na N N N Na N N N Na N N N Na N N N Na N N N Na N N N Na N N N Na N N N Na N N N Na N N N Na N N N Na N N Ni Si Ni Ni Ni Si Ni Ni Ni Si Ni Ni Ni Si Ni Ni Ni Si Ni Ni Ni Si Ni Ni Ni Si Ni Ni Ni Si Ni Ni Ni Si Ni Ni Ni Si Ni Ni Ni Si Ni Ni Ni Si Ni Ni Ni Si Ni Ni Ni Si Ni Ni Ni Si Ni Ni Ni Si Ni Ni Ni Si Ni Ni Ni Si Ni Ni Ni Si Ni Ni Ni Si Ni Ni", "substrate_atoms": 84, "positions_from_the_learned_potential_A": [[1.76, 2.36, 6.86], [3.54, 3.95, 7.19], [1.77, 1.23, 7.15], [1.77, 0.09, 7.45], [3.54, 3.57, 9.64], [1.77, 5.21, 9.97], [3.55, 2.47, 10.02], [0.0, 1.36, 10.41], [1.78, 4.72, 12.41], [0.0, 0.88, 12.85], [1.78, 3.62, 12.85], [1.78, 2.53, 13.29], [0.0, 0.38, 15.26], [1.78, 2.03, 15.7], [0.0, 4.77, 15.7], [0.0, 3.68, 16.15], [1.78, 1.53, 18.12], [0.0, 3.18, 18.56], [1.78, 0.44, 18.56], [1.78, 4.83, 19.0], [0.09, 2.68, 21.01], [1.86, 4.34, 21.38], [3.47, 1.62, 21.47], [3.29, 0.55, 21.93], [1.91, 3.65, 23.85], [3.17, 16.44, 24.26], [1.47, 2.71, 24.39], [1.03, 1.78, 24.97], [1.76, 7.84, 6.86], [3.54, 9.43, 7.19], [1.77, 6.71, 7.15], [1.77, 5.57, 7.45], [3.54, 9.05, 9.64], [1.77, 10.69, 9.97], [3.55, 7.95, 10.02], [0.0, 6.84, 10.41], [1.78, 10.2, 12.41], [0.0, 6.36, 12.85], [1.78, 9.1, 12.85], [1.78, 8.01, 13.29], [0.0, 5.87, 15.26], [1.78, 7.51, 15.7], [0.0, 10.25, 15.7], [0.0, 9.16, 16.15], [1.78, 7.02, 18.12], [0.0, 8.66, 18.56], [1.78, 5.92, 18.56], [1.78, 10.31, 19.0], [0.06, 8.17, 21.05], [1.85, 9.84, 21.41], [0.09, 7.08, 21.49], [0.11, 6.0, 21.93], [1.94, 9.2, 23.91], [0.17, 5.39, 24.25], [2.02, 8.14, 24.38], [2.1, 7.07, 24.89], [1.76, 13.32, 6.86], [3.54, 14.91, 7.19], [1.77, 12.2, 7.15], [1.77, 11.06, 7.45], [3.54, 14.53, 9.64], [1.77, 16.17, 9.97], [3.55, 13.43, 10.02], [0.0, 12.32, 10.41], [1.78, 15.68, 12.41], [0.0, 11.84, 12.85], [1.78, 14.59, 12.85], [1.78, 13.49, 13.29], [0.0, 11.35, 15.26], [1.78, 13.0, 15.7], [0.0, 15.74, 15.7], [0.0, 14.64, 16.15], [1.78, 12.5, 18.12], [0.0, 14.15, 18.56], [1.78, 11.4, 18.56], [1.78, 15.79, 19.0], [3.36, 13.62, 21.03], [1.58, 15.33, 21.35], [3.52, 12.57, 21.5], [0.13, 11.51, 21.98], [1.39, 14.79, 23.75], [0.2, 10.97, 24.33], [1.77, 13.81, 24.28], [2.15, 12.85, 24.86], [2.34, 1.67, 39.22], [0.56, 3.32, 39.08], [0.56, 1.67, 37.42], [2.34, 3.32, 37.45], [2.34, 1.67, 35.68], [0.56, 3.32, 35.66], [0.56, 1.67, 33.93], [2.34, 3.32, 33.93], [2.34, 1.67, 32.17], [0.56, 3.32, 32.17], [0.57, 1.67, 30.42], [2.34, 3.33, 30.39], [2.37, 1.69, 28.65], [0.57, 3.3, 28.65], [0.57, 1.68, 26.89], [2.34, 3.41, 27.04], [2.34, 14.83, 39.22], [0.56, 0.03, 39.08], [0.56, 14.83, 37.42], [2.34, 0.03, 37.45], [2.34, 14.83, 35.68], [0.56, 0.03, 35.66], [0.56, 14.83, 33.93], [2.34, 0.03, 33.93], [2.34, 14.83, 32.17], [0.56, 0.03, 32.17], [0.56, 14.83, 30.42], [2.34, 0.02, 30.38], [2.33, 14.7, 28.67], [0.56, 0.03, 28.64], [0.54, 14.82, 27.05], [2.33, 16.41, 27.06], [2.34, 11.54, 39.22], [0.56, 13.19, 39.08], [0.56, 11.54, 37.42], [2.34, 13.19, 37.45], [2.34, 11.54, 35.68], [0.56, 13.19, 35.66], [0.56, 11.54, 33.93], [2.34, 13.18, 33.93], [2.34, 11.54, 32.17], [0.56, 13.18, 32.17], [0.56, 11.54, 30.44], [2.34, 13.19, 30.48], [2.33, 11.63, 28.72], [0.55, 13.18, 28.65], [0.55, 11.48, 27.12], [2.31, 13.11, 26.8], [2.34, 8.25, 39.22], [0.56, 9.9, 39.08], [0.56, 8.25, 37.42], [2.34, 9.9, 37.45], [2.34, 8.25, 35.68], [0.56, 9.9, 35.66], [0.56, 8.25, 33.93], [2.34, 9.9, 33.93], [2.34, 8.25, 32.17], [0.56, 9.9, 32.17], [0.56, 8.25, 30.44], [2.33, 9.89, 30.4], [2.32, 8.16, 28.69], [0.55, 9.88, 28.72], [0.53, 8.3, 27.07], [2.32, 9.91, 27.09], [2.34, 4.96, 39.22], [0.56, 6.61, 39.08], [0.56, 4.96, 37.42], [2.34, 6.61, 37.45], [2.34, 4.96, 35.68], [0.56, 6.61, 35.66], [0.56, 4.96, 33.93], [2.34, 6.61, 33.93], [2.34, 4.96, 32.17], [0.56, 6.61, 32.17], [0.56, 4.97, 30.42], [2.33, 6.61, 30.48], [2.33, 5.09, 28.69], [0.55, 6.63, 28.64], [0.55, 4.97, 27.1], [2.29, 6.61, 26.77]], "relaxed_positions_A": [[1.76, 2.36, 6.86], [3.54, 3.95, 7.19], [1.77, 1.23, 7.15], [1.77, 0.09, 7.45], [3.54, 3.57, 9.64], [1.77, 5.21, 9.97], [3.55, 2.47, 10.02], [0.0, 1.36, 10.41], [1.78, 4.72, 12.41], [0.0, 0.88, 12.85], [1.78, 3.62, 12.85], [1.78, 2.53, 13.29], [0.0, 0.38, 15.26], [1.78, 2.03, 15.7], [0.0, 4.77, 15.7], [0.0, 3.68, 16.15], [1.78, 1.53, 18.12], [0.0, 3.18, 18.56], [1.78, 0.44, 18.56], [1.78, 4.83, 19.0], [0.1, 2.67, 20.94], [1.86, 4.32, 21.41], [3.45, 1.62, 21.43], [3.25, 0.57, 21.91], [1.88, 3.6, 23.73], [3.11, 16.41, 24.31], [1.45, 2.69, 24.33], [1.02, 1.78, 24.95], [1.76, 7.84, 6.86], [3.54, 9.43, 7.19], [1.77, 6.71, 7.15], [1.77, 5.57, 7.45], [3.54, 9.05, 9.64], [1.77, 10.69, 9.97], [3.55, 7.95, 10.02], [0.0, 6.84, 10.41], [1.78, 10.2, 12.41], [0.0, 6.36, 12.85], [1.78, 9.1, 12.85], [1.78, 8.01, 13.29], [0.0, 5.87, 15.26], [1.78, 7.51, 15.7], [0.0, 10.25, 15.7], [0.0, 9.16, 16.15], [1.78, 7.02, 18.12], [0.0, 8.66, 18.56], [1.78, 5.92, 18.56], [1.78, 10.31, 19.0], [0.08, 8.14, 20.98], [1.87, 9.82, 21.45], [0.08, 7.07, 21.45], [0.09, 5.99, 21.92], [1.92, 9.2, 23.83], [0.15, 5.35, 24.3], [2.01, 8.15, 24.33], [2.09, 7.1, 24.87], [1.76, 13.32, 6.86], [3.54, 14.91, 7.19], [1.77, 12.2, 7.15], [1.77, 11.06, 7.45], [3.54, 14.53, 9.64], [1.77, 16.17, 9.97], [3.55, 13.43, 10.02], [0.0, 12.32, 10.41], [1.78, 15.68, 12.41], [0.0, 11.84, 12.85], [1.78, 14.59, 12.85], [1.78, 13.49, 13.29], [0.0, 11.35, 15.26], [1.78, 13.0, 15.7], [0.0, 15.74, 15.7], [0.0, 14.64, 16.15], [1.78, 12.5, 18.12], [0.0, 14.15, 18.56], [1.78, 11.4, 18.56], [1.78, 15.79, 19.0], [3.32, 13.61, 20.96], [1.54, 15.32, 21.37], [3.51, 12.56, 21.45], [0.14, 11.51, 21.95], [1.32, 14.77, 23.67], [0.16, 10.97, 24.37], [1.72, 13.82, 24.22], [2.12, 12.88, 24.82], [2.36, 1.68, 39.26], [0.59, 3.32, 39.12], [0.58, 1.68, 37.46], [2.36, 3.32, 37.49], [2.36, 1.68, 35.72], [0.59, 3.32, 35.7], [0.58, 1.68, 33.97], [2.36, 3.32, 33.97], [2.36, 1.68, 32.21], [0.58, 3.32, 32.21], [0.59, 1.67, 30.46], [2.36, 3.35, 30.42], [2.39, 1.7, 28.69], [0.59, 3.3, 28.69], [0.59, 1.69, 26.88], [2.36, 3.4, 27.06], [2.36, 14.83, 39.26], [0.59, 0.03, 39.12], [0.58, 14.83, 37.46], [2.36, 0.03, 37.49], [2.36, 14.83, 35.72], [0.59, 0.03, 35.7], [0.58, 14.83, 33.97], [2.36, 0.03, 33.97], [2.36, 14.83, 32.21], [0.58, 0.03, 32.21], [0.58, 14.83, 30.44], [2.36, 0.01, 30.39], [2.35, 14.67, 28.68], [0.58, 0.05, 28.67], [0.57, 14.86, 27.05], [2.35, 16.43, 27.1], [2.36, 11.54, 39.26], [0.59, 13.19, 39.12], [0.58, 11.54, 37.46], [2.36, 13.19, 37.49], [2.36, 11.55, 35.72], [0.59, 13.19, 35.7], [0.58, 11.54, 33.97], [2.36, 13.19, 33.97], [2.36, 11.54, 32.21], [0.58, 13.19, 32.21], [0.58, 11.55, 30.47], [2.36, 13.19, 30.52], [2.36, 11.66, 28.74], [0.57, 13.18, 28.64], [0.58, 11.44, 27.13], [2.34, 13.12, 26.78], [2.36, 8.26, 39.26], [0.59, 9.9, 39.12], [0.58, 8.26, 37.46], [2.36, 9.9, 37.49], [2.36, 8.26, 35.72], [0.59, 9.9, 35.7], [0.58, 8.26, 33.97], [2.36, 9.9, 33.97], [2.36, 8.26, 32.21], [0.58, 9.9, 32.21], [0.58, 8.25, 30.46], [2.36, 9.9, 30.41], [2.34, 8.14, 28.7], [0.57, 9.88, 28.76], [0.56, 8.32, 27.07], [2.35, 9.9, 27.12], [2.36, 4.97, 39.26], [0.59, 6.61, 39.12], [0.58, 4.97, 37.46], [2.36, 6.61, 37.49], [2.36, 4.97, 35.72], [0.59, 6.61, 35.7], [0.58, 4.97, 33.97], [2.36, 6.61, 33.97], [2.36, 4.97, 32.21], [0.58, 6.61, 32.21], [0.58, 4.97, 30.45], [2.36, 6.61, 30.51], [2.35, 5.11, 28.7], [0.57, 6.63, 28.65], [0.57, 4.94, 27.11], [2.3, 6.59, 26.75]], "largest_force_eV_per_A": 0.029}, "run_times": ["structure search with the learned potential PET-MAD and D3 (164 atoms): 655 s on 16 vCPUs (AMD EPYC).", "r²SCAN+rVV10 potentials and edges of a bulk crystal in our DFT code (4 atoms): 3 s on 16 vCPUs (AMD EPYC).", "HSE06 band edges of a bulk crystal in our DFT code (4 atoms): 7 s on 16 vCPUs (AMD EPYC).", "r²SCAN+rVV10 relaxation of a slab in our DFT code, 5 runs (80 to 164 atoms): 94 to 1,049 s each on 16 vCPUs (AMD EPYC).", "r²SCAN+rVV10 single point of a slab in our DFT code, 5 runs (80 to 164 atoms): 37 to 484 s each on 16 vCPUs (AMD EPYC, Intel Xeon)."]}